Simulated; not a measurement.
{"formula": "Ca(BF4)2", "space_group": "C2/m", "property": "phonon spectrum", "method": {"name": "harmonic phonons by finite displacements in r²SCAN+rVV10", "program": "Our DFT code for the forces and phonopy 4.13 for the dynamical matrices, with our own scripts for the force constants, their interpolation and the sums", "known_error": "In our tests of r²SCAN, 11 of 136 crystals with a measured structure had an imaginary mode, and in 7 crystals whose lowest mode was at 20i to 73i cm⁻¹, VASP's lay within 9 cm⁻¹ of it. Those tests had phonopy's usual interpolation, and not this one, which hasn't been tested against measurement. It's least sure for the softest sound waves, which it can make too stiff or too soft, above all in layers, chains or molecules."}, "notes": ["The force constants are from frozen waves at 6 distinct wavevectors, on a superlattice that is at least 9 Å across.", "The LO–TO splitting is from Born charges and ε∞ found by perturbation theory in our DFT code with r²SCAN.", "The optical frequencies at Γ are without the shift of the longitudinal modes.", "The zone's boundary is listed only where a wave doubles the cell.", "A negative frequency is an imaginary one.", "Wavevectors q are in the reciprocal axes of the conventional cell.", "The remaining notes are on the crystal's structure and ground state.", "The gap of a halide in r²SCAN+rVV10 is typically 25 to 35% too narrow, by our tests."], "caution": "Some of these results are doubtful; see the notes after them.", "values": {"has_imaginary_modes": true, "most_imaginary_frequency_cm-1": -86, "most_imaginary_at": "q = (1, 0, 1/2)", "highest_frequency_cm-1": 1206, "optical_frequencies_at_gamma_cm-1": [73, 85, 99, 138, 146, 155, 169, 182, 184, 185, 219, 235, 341, 353, 381, 399, 507, 521, 525, 528, 539, 546, 789, 797, 1023, 1025, 1028, 1034, 1055, 1059], "highest_longitudinal_frequency_at_gamma_cm-1": 1201, "frequencies_at_zone_boundary_cm-1": {"q = (1, 0, 1/2)": [-86, 89, 95, 106, 111, 128, 133, 137, 157, 172, 177, 188, 190, 219, 246, 361, 370, 371, 383, 505, 512, 523, 539, 539, 544, 790, 793, 1013, 1029, 1033, 1062, 1092, 1153], "q = (0, 0, 1/2)": [-48, 77, 82, 96, 112, 131, 143, 152, 163, 169, 171, 181, 182, 242, 250, 332, 352, 392, 394, 510, 516, 519, 523, 543, 552, 792, 794, 1012, 1016, 1030, 1035, 1089, 1178], "q = (1/2, 1/2, 1/2)": [-22, 107, 110, 114, 118, 135, 139, 156, 162, 162, 198, 209, 215, 220, 226, 346, 356, 375, 383, 504, 506, 521, 539, 541, 549, 784, 785, 1023, 1029, 1065, 1073, 1075, 1114], "q = (1, 0, 0)": [32, 51, 82, 82, 95, 96, 118, 132, 146, 169, 180, 182, 209, 216, 279, 358, 369, 372, 385, 516, 519, 525, 535, 538, 548, 792, 794, 1004, 1021, 1033, 1045, 1052, 1206], "q = (1/2, 1/2, 0)": [64, 78, 93, 114, 114, 131, 140, 162, 163, 182, 193, 197, 212, 214, 246, 352, 355, 377, 384, 508, 515, 519, 539, 542, 548, 785, 787, 1006, 1008, 1031, 1044, 1104, 1171]}, "dispersion_cm-1": {"(ζ, 0, 0)": {"ζ = 0": [0, 0, 0, 73, 85, 99, 138, 153, 155, 169, 182, 184, 185, 219, 324, 341, 353, 381, 401, 508, 521, 525, 529, 539, 546, 789, 797, 1023, 1025, 1028, 1037, 1059, 1202], "ζ = 1/2*": [26, 41, 49, 91, 105, 108, 124, 141, 143, 153, 177, 183, 202, 212, 308, 348, 361, 377, 395, 511, 522, 523, 531, 537, 549, 790, 796, 1009, 1023, 1038, 1039, 1054, 1204], "ζ = 1": [32, 51, 82, 82, 95, 96, 118, 132, 146, 169, 180, 182, 209, 216, 279, 358, 369, 372, 385, 516, 519, 525, 535, 538, 548, 792, 794, 1004, 1021, 1033, 1045, 1052, 1206]}, "(0, ζ, 0)": {"ζ = 0": [0, 0, 0, 85, 99, 138, 146, 155, 169, 172, 184, 185, 219, 223, 235, 341, 353, 381, 399, 507, 521, 525, 528, 539, 546, 789, 797, 1023, 1028, 1034, 1055, 1059, 1168], "ζ = 5/12*": [-31, 93, 101, 111, 113, 128, 148, 160, 172, 175, 192, 205, 207, 228, 229, 349, 352, 379, 387, 506, 517, 519, 538, 542, 547, 784, 788, 1001, 1012, 1032, 1058, 1091, 1170], "ζ = 1/2*": [-28, 84, 100, 115, 120, 138, 143, 165, 170, 174, 189, 206, 208, 227, 227, 351, 354, 378, 384, 508, 515, 518, 539, 544, 546, 784, 787, 999, 1009, 1031, 1061, 1095, 1170], "ζ = 1": [32, 51, 82, 82, 95, 96, 118, 132, 146, 169, 180, 182, 209, 216, 279, 358, 369, 372, 385, 516, 519, 525, 535, 538, 548, 792, 794, 1004, 1021, 1033, 1045, 1052, 1206]}, "(0, 0, ζ)": {"ζ = 0": [0, 0, 0, 73, 85, 99, 138, 155, 169, 175, 182, 185, 219, 233, 250, 341, 353, 381, 399, 509, 521, 525, 529, 539, 546, 789, 797, 1023, 1025, 1028, 1045, 1059, 1177], "ζ = 1/4*": [11, 58, 59, 87, 89, 122, 140, 147, 166, 174, 176, 186, 194, 245, 247, 336, 352, 387, 397, 509, 520, 521, 525, 541, 549, 791, 796, 1016, 1024, 1031, 1032, 1079, 1178], "ζ = 1/2": [-48, 77, 82, 96, 112, 131, 143, 152, 163, 169, 171, 181, 182, 242, 250, 332, 352, 392, 394, 510, 516, 519, 523, 543, 552, 792, 794, 1012, 1016, 1030, 1035, 1089, 1178]}}, "density_of_states": {"bin_width_cm-1": 100, "percent_of_modes": [7, 28, 9, 12, 0, 18, 0, 6, 0, 0, 15, 3, 0], "percent_imaginary": 1.0}, "mean_frequency_cm-1": null, "zero_point_energy_meV_per_atom": null, "vibrational_entropy_J_per_K_mol_atoms": null, "isochoric_heat_capacity_J_per_K_mol_atoms": null}, "structure": {"cell": {"a": 11.086, "b": 4.85, "c": 4.526, "beta": 108.25}, "sites": [["Ca", "2a", 0, 0, 0], ["B", "4i", 0.3441, 0, 0.3849], ["F", "4i", 0.2116, 0, 0.307], ["F", "4i", 0.3978, 0, 0.7092], ["F", "8j", 0.1165, 0.2635, 0.7371]], "relaxed_in": "r²SCAN+rVV10", "starting_structure": "a guess, made by putting other elements into another crystal's structure, and relaxing or resizing it with learned potentials"}, "ground_state": {"method": "r²SCAN+rVV10", "program": "our DFT code", "energy_above_hull_meV_per_atom": 36, "magnetic_order": "none"}, "notes_on_the_results": {"notes": ["For the interpolation, each force constant, apart from the dipoles' part, which is summed by Ewald's method, is shared among its pair's periodic images, with weights that fall as the seventh power of their distance, and the shares are then adjusted to meet Born and Huang's conditions of rotational invariance and zero stress. That leaves the modes at the superlattice's own wavevectors as they were calculated.", "There are imaginary modes at 3 of the 6 wavevectors that were calculated. The lowest calculated mode is 86i cm⁻¹ at q = (1, 0, 1/2). It has 50% of its kinetic energy on Ca and 46% on F, and moves the atoms mostly along b. Ca moves furthest. So the crystal would distort at 0 K, unless zero-point motion prevents it. Heat can make such a structure stable, which harmonic phonons can't show.", "The sums over the modes don't count as values, since they need every mode to be real. With every imaginary mode, which is 1.0% of all, taken as a real one of the same size, the sums over the zone give a mean frequency of 449 cm⁻¹, a zero-point energy of 83.5 meV per atom, and at 298 K an entropy of 19.9 and a heat capacity of 17.1 J/(K·mol of atoms). The lowest gap in the spectrum runs from 326 to 332 cm⁻¹.", "The dispersion's lines are in the reciprocal axes of the conventional cell, and run from Γ up to the wave that doubles the primitive cell. A point with * is interpolated, which is least sure for the lowest branches, and can make a real mode imaginary, or an imaginary one real. At ζ = 0 the longitudinal modes have their shift for that direction. On a superlattice under 10 Å across, a low mode with * can be off by half or more, as one was in our test of HfVGe.", "The remaining notes are on the crystal's structure and ground state.", "The crystal lies 36 meV per atom above another structure of this formula, in space group Pbca."]}, "run_times": {"this_property": ["Our DFT code, r²SCAN+rVV10 single point, 23 runs (11 atoms, 96 k-points): 9 to 13 s each on 4 vCPUs (AMD EPYC), summing to 4.6 min.", "Our DFT code, r²SCAN+rVV10 single point, 69 runs (22 atoms, 48 k-points): 6 to 11 s each on 16 vCPUs (AMD EPYC), summing to 8.9 min.", "Our DFT code, r²SCAN DFPT permittivity and Born charges with their ground state (11 atoms, 75 k-points, further k-points of its own for the field's response): 10 s on 16 vCPUs (AMD EPYC).", "phonopy, phonon spectrum and thermal properties from given force constants (11 atoms): 7 s on 4 vCPUs (AMD EPYC).", "phonopy, phonon spectrum and thermal properties from given force constants (11 atoms): 50 s on 1 vCPU (Intel Xeon).", "phonopy, phonon density of states from given force constants (11 atoms): 22 s on 1 vCPU (Intel Xeon).", "phonopy, phonon dispersion from given force constants (11 atoms): 1 s on 1 vCPU (Intel Xeon).", "Together these used 2.8 vCPU-hours."]}}